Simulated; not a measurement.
{"property": "nucleation of a metal on a surface: a small cluster, flat against heaped", "metal": "Pt", "atoms": 4, "substrate": "bare tetragonal W₂N(001), of the β-Mo₂N type", "series": ["Pt clusters on bare tetragonal W₂N(001), of the β-Mo₂N type, by the number of atoms", "Clusters of 4 atoms on bare tetragonal W₂N(001), of the β-Mo₂N type, by the metal", "Clusters of 4 Pt atoms, by the substrate"], "slab": "The slab was cut from the bulk crystal, with 4 atomic layers. The lowest 2 are held at the bulk's places. Its cell has 96 atoms. This ordered crystal is a model of the cubic phase, whose N atoms are disordered. So a structure in which the slab's atoms have moved far can count some of that gain as binding.", "method": "Plane-wave PAW DFT, with a dipole correction, a 3×3 k-mesh and 0.15 eV of Gaussian smearing, from which the energies are extrapolated to none. PBEsol (cutoff 510 eV) chose the structures. r²SCAN+rVV10 (570 eV) and RPBE (510 eV) relaxed those again wherever they give a value, with no wider search. All are on r²SCAN+rVV10's lattice. In the DFT code each final energy had a search for lower electronic states with collinear spins, which doesn't try every magnetic order. There is no spin–orbit, zero-point or thermal term, and no vibrations were calculated. The free atom is in each method's lowest state, which needn't be the real atom's.", "search": "The learned potentials PET-MAD-S v1.6.0 and PET-OMat-S v1.0.0 (with D3) and a third one relaxed 470 random, grown and altered starts, and any that split or came within 4.3 Å of its periodic image was dropped. PBEsol at 450 eV on a 2×2 k-mesh shifted off Γ began to relax 18 of their low structures, and went on with 9, of which 4 had the full settings. A potential also chose some of the relaxations' steps, but every structure here ends on DFT's own forces (at most 0.06 eV/Å, or 0.08 in the other relaxed methods).", "definitions": "A cluster is heaped if an atom sits on top of others, or stands over 1.2 Å above one and clearly further from the slab, so an upright one counts. Any other is called flat, and can be tilted, puckered or even three-dimensional. Either may be a saddle. One under which a bond of the slab has parted counts apart, as reacted. Reactions, alloying and defects weren't searched for. But for their difference, the energies are of the lower of flat and heaped, and a positive binding is a gain.", "known_errors": "This method missed our own marks against measurements. In r²SCAN+rVV10, dimers' binding on metals had a median error of 47% (0.09 eV; always guessing the measured median gives 34%), too strong in 6 of 14, with the right sign in 10 of 11 changes over 0.1 eV. Lone atoms' binding, nearly all on metals, had a median error of 26% (0.53 eV; always guessing the measured median gives 15%), too strong in 21 of 26, with the right sign in 48 of 62 changes over 0.1 eV. Whether the flat cluster of six is the lower gave the observed wetting in 50 of 59 pairs, and wrongly said 'wets' in 9 and 'does not wet' in 0, while guessing that metals alone are wetted gets 50. No nitride, silica or passivated face was among these. A search of twice the effort from another seed, on 25 random pairs of this sort, ended over 0.1 eV lower for 8 of 129 structures and as much higher for 1 (by at most 1.2 eV, or 11% of that one's binding against free atoms). It found 6 forms that the first hadn't, and missed 3. With a denser mesh (and a metal one layer thicker) or a wider sheet, the binding per atom of 12 clusters of four against free atoms moved by at most 0.09 eV (2%). Heaped less flat moved by at most 0.11 eV (10% of its mean size), but for one case whose new search missed the lowest heap, by 2.0 eV.", "doubts": ["Some of these results are doubtful; see the notes after them."], "energies_eV": {"heaped less flat, for the whole cluster (positive if flat is lower)": {"PBEsol": 2.44, "r²SCAN+rVV10": 2.6, "RPBE": 1.98}, "binding per atom, against lone adatoms": {"PBEsol": -0.19, "r²SCAN+rVV10": -0.16, "RPBE": -0.27}, "binding of the last atom, against a lone adatom": {"PBEsol": 0.1, "r²SCAN+rVV10": 0.2, "RPBE": -0.03}, "energy per atom over the bulk metal": {"PBEsol": -0.24, "r²SCAN+rVV10": -0.32, "RPBE": -0.44}, "binding per atom, against free atoms": {"PBEsol": 6.65, "r²SCAN+rVV10": 6.43, "RPBE": 5.27}, "binding against two clusters, of 2 and 2 atoms": {"PBEsol": 1.9, "r²SCAN+rVV10": 2.03}}, "agreement_on_the_sign": {"heaped less flat, for the whole cluster (positive if flat is lower)": "all 3 methods agree", "binding per atom, against lone adatoms": "all 3 methods agree"}, "reacted_over_the_lowest_intact_in_PBEsol_eV": -0.84, "structures_in_PBEsol": {"surface_cell_ang": [[12.1, 0.0], [0.0, 12.1]], "flat": {"shape": "planar", "raised_atoms": 0, "distances_between_neighbours_ang": [2.59, 2.79, 2.82], "each_atom's_nearest_in_the_slab_ang": ["W 2.59, W 2.62, W 2.79, W 2.90", "W 2.59, W 2.64, W 2.73, W 2.83", "W 2.59, W 2.61, W 2.78, W 2.96", "N 2.47, W 2.73, W 2.78"], "heights_over_the_clean_slab's_highest_atom_but_H_ang": [1.47, 1.46, 1.5, 1.92], "largest_move_of_a_slab_atom_but_H_ang": 0.45, "bader_charge_e": -2.46, "atoms'_Hirshfeld_moments_muB": [0.0, 0.0, 0.0, 0.0], "moment_of_the_cell_muB": 0.0, "work_function_eV": 4.58, "binding_within_the_cluster_lifted_off_and_frozen_eV": 8.11, "binding_of_that_frozen_cluster_to_the_slab_eV": 18.51, "distance_to_its_periodic_image_ang": 6.7, "atoms_from_its_middle_ang": ["Pt -2.69 1.00 -0.12", "Pt -0.01 -2.24 -0.12", "Pt 2.71 0.92 -0.09", "Pt -0.01 0.32 0.33"], "nearest_slab_atoms_ang": ["N 0.03 1.06 -2.02", "W 1.68 2.55 -1.82", "W 1.51 -3.47 -1.81", "W -1.57 -0.69 -1.74", "W 1.42 -0.50 -1.85", "W -1.50 2.43 -1.97", "W -1.41 -3.58 -1.91", "W 4.37 -0.50 -1.81", "W -4.41 2.42 -1.80", "W -4.45 -0.47 -1.89", "W 4.54 2.39 -1.89", "N 0.03 -5.15 -1.70", "N -3.04 4.03 -1.58", "N -3.06 -2.14 -1.59"]}, "heaped": {"shape": "planar", "raised_atoms": 1, "distances_between_neighbours_ang": [2.45, 2.48, 2.49, 2.61], "each_atom's_nearest_in_the_slab_ang": ["W 2.55", "W 2.62, W 2.62, W 2.67, W 2.74", "W 2.58, W 2.65, W 2.65, W 2.85", "W 4.46"], "heights_over_the_clean_slab's_highest_atom_but_H_ang": [2.41, 1.38, 1.42, 3.85], "largest_move_of_a_slab_atom_but_H_ang": 0.22, "bader_charge_e": -1.86, "atoms'_Hirshfeld_moments_muB": [0.0, 0.0, 0.0, 0.0], "moment_of_the_cell_muB": 0.0, "work_function_eV": 4.56, "binding_within_the_cluster_lifted_off_and_frozen_eV": 11.57, "binding_of_that_frozen_cluster_to_the_slab_eV": 12.61, "distance_to_its_periodic_image_ang": 9.4, "atoms_from_its_middle_ang": ["Pt -0.38 -0.39 0.15", "Pt -1.98 -1.99 -0.89", "Pt 1.32 1.32 -0.84", "Pt 1.05 1.06 1.58"], "nearest_slab_atoms_ang": ["W -0.37 -0.37 -2.40", "W 2.67 2.66 -2.59", "W -3.37 -0.46 -2.50", "W -0.45 -3.37 -2.50", "W -0.30 2.58 -2.51", "W 2.59 -0.31 -2.51", "W -3.43 -3.44 -2.60", "N 1.14 4.20 -2.32", "N 4.21 1.13 -2.32", "N -4.96 -1.90 -2.31", "N -1.89 -4.97 -2.31", "N 1.18 -1.94 -2.33", "N -1.94 1.18 -2.33"]}, "reacted": {"shape": "planar", "distances_between_neighbours_ang": [2.64, 2.67, 2.92], "each_atom's_nearest_in_the_slab_ang": ["N 2.03", "W 2.63, W 2.64, W 2.69, W 2.85", "N 2.02", "W 2.63, W 2.67, W 2.70, W 2.72"], "heights_over_the_clean_slab's_highest_atom_but_H_ang": [1.25, 1.41, 1.24, 1.36], "slab_bonds_parted": {"N–W": 6}, "largest_move_of_a_slab_atom_but_H_ang": 2.09, "bader_charge_e": -2.22, "atoms'_Hirshfeld_moments_muB": [0.0, 0.0, 0.0, 0.0], "moment_of_the_cell_muB": 0.0, "work_function_eV": 4.64, "distance_to_its_periodic_image_ang": 7.1, "atoms_from_its_middle_ang": ["Pt -1.30 -0.02 -0.07", "Pt 1.36 -0.12 0.09", "Pt 1.45 -2.75 -0.07", "Pt -1.51 2.89 0.04"], "nearest_slab_atoms_ang": ["N 1.46 -4.77 -0.22", "N -3.33 -0.08 -0.20", "W 3.04 -1.34 -1.52", "W -0.01 -1.45 -1.80", "W 0.16 1.59 -1.52", "W -3.03 4.41 -1.55", "W -0.10 4.46 -1.64", "W -3.21 1.39 -1.47", "W 2.90 -4.67 -1.55", "W -3.25 -1.54 -1.50", "W 2.94 1.47 -1.67", "W -0.01 -4.76 -1.49", "N 1.56 3.12 -1.36"]}}, "lone_adatom": {"binding_against_the_free_atom_eV": {"PBEsol": 6.84, "r²SCAN+rVV10": 6.59, "RPBE": 5.54}, "in_PBEsol": {"each_atom's_nearest_in_the_slab_ang": ["W 2.67, W 2.67, W 2.74, W 2.75"], "heights_over_the_clean_slab's_highest_atom_but_H_ang": [1.45], "largest_move_of_a_slab_atom_but_H_ang": 0.07, "bader_charge_e": -0.78, "atoms'_Hirshfeld_moments_muB": [0.0], "moment_of_the_cell_muB": 0.0, "work_function_eV": 4.15}}, "free_atom's_unpaired_electrons": {"PBEsol": 2.0, "r²SCAN+rVV10": 2.0, "RPBE": 2.0}, "bulk_metal_cohesive_energy_eV": {"PBEsol": 6.41, "r²SCAN+rVV10": 6.11, "RPBE": 4.83}, "clean_slab_in_PBEsol": {"work_function_eV": 4.0}, "other_runs": "Those of the lone adatom, the clean slab and the other references are in this pair's record of two atoms, and each smaller cluster's in its own.", "notes_on_the_results": {"doubts": ["With 2, 3 and 4 Pt a reacted structure lies lower in PBEsol, so the intact ones that the energies use are only metastable.", "The program questioned the state or energy of the free atom in PBEsol (fractionally_occupied_shell).", "The clean slab is magnetic in r²SCAN+rVV10, which may be an artefact, and the energies there include whatever of that magnetism the metal quenches."]}, "run_times": ["relaxations with a learned potential, and not DFT, 5 runs (100 atoms): 1 to 20 s each on one shared H100.", "search for a cluster's structures on the learned potential PET-MAD-S v1.6.0 (100 atoms): 747 s on 8 vCPUs (AMD EPYC).", "search for a cluster's structures on the learned potential PET-OMat-S v1.0.0 (100 atoms): 732 s on 8 vCPUs (AMD EPYC).", "PBEsol points of a first look at a cluster, in the DFT code, 6 runs (100 atoms): 87 to 202 s each on 8 vCPUs (AMD EPYC, AMD EPYC 9755, Intel Xeon).", "PBEsol points of a first look at a cluster (first steps chosen on PET-MAD-S v1.6.0, corrected to them), in the DFT code, 6 runs (100 atoms): 102 to 766 s each on 8 vCPUs (AMD EPYC, Intel Xeon).", "PBEsol points of a first look at a cluster (first steps chosen on PET-OMat-S v1.0.0, corrected to them), in the DFT code, 6 runs (100 atoms): 93 to 448 s each on 8 vCPUs (AMD EPYC, AMD EPYC 9755, Intel Xeon).", "PBEsol points that relax a cluster (first steps chosen on PET-MAD-S v1.6.0, corrected to them), in the DFT code, 4 runs (100 atoms): 131 to 556 s each on 8 vCPUs (AMD EPYC, AMD EPYC 9755, Intel Xeon).", "PBEsol points that relax a cluster (first steps chosen on PET-OMat-S v1.0.0, corrected to them), in the DFT code, 3 runs (100 atoms): 81 to 1,004 s each on 8 vCPUs (AMD EPYC, AMD EPYC 9755, Intel Xeon).", "PBEsol points that relax a cluster, with the search for lower states (first steps chosen on PET-MAD-S v1.6.0, corrected to them), in the DFT code, 3 runs (100 atoms): 733 to 1,408 s each on 32 vCPUs (AMD EPYC 9755, Intel Xeon).", "PBEsol points that relax a cluster, with the search for lower states, in the DFT code (100 atoms): 743 s on 32 vCPUs (Intel Xeon).", "r²SCAN+rVV10 points that relax a cluster, with the search for lower states (first steps chosen on PET-MAD-S v1.6.0, corrected to them), in the DFT code, 2 runs (100 atoms): 3,788 to 4,526 s each on 32 vCPUs (Intel Xeon).", "RPBE points that relax a cluster, with the search for lower states (first steps chosen on PET-MAD-S v1.6.0, corrected to them), in the DFT code, 2 runs (100 atoms): 490 to 575 s each on 32 vCPUs (AMD EPYC, Intel Xeon).", "PBEsol single points of a cluster lifted off its slab, with the search for lower states, in the DFT code, 2 runs (4 atoms): 40 to 74 s each on 8 vCPUs (AMD EPYC 9755)."]}